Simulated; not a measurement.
{"property": "cleavage with guests", "host": "NiAl", "host_structure": "B2", "plane": "(1 1 0)", "guest": "Cu on Al sites", "coverage": "2.16 per nm², which is 1 in 4 of the plane's own cells", "series": ["The cleavage of B2 NiAl on (1 1 0), with guests on Al sites, 1 in 4 cells", "The cleavage of B2 NiAl on (1 1 0), with Cu on Al sites"], "definition": "The guests lie in an ordered sheet at the cut. The work of separation is the energy to part the crystal at a cut, per unit area, and so is the sum of the two new faces' energies. The rigid one moves the two sides apart with no atom relaxed, and the traction is its slope with the opening. The relaxed work's change for each guest is the guest's energy on the new face less that in the crystal, which is the segregation energy in Rice and Wang's theory of embrittlement. A negative one weakens the crystal. The number of guests is fixed, as in a fast fracture, and every cell is neutral. The relaxed work takes them from their lowest form in the crystal to their lowest on a face, and the rigid one parts the crystal as it has relaxed around them. The rigid values are those of one cut. The cut one layer further along, or one that leaves the guests on the other half, can be weaker. Other defects of the same atoms in the crystal, such as an interstitial guest beside a vacancy, weren't searched, and may be lower. The z axis is the plane's normal, so a slab's upper face is (1 1 0).", "method": "r²SCAN in VASP 6.6.1 (a patched build), on 56 sites that are 14.2 Å thick, in a cell of 7.01 × 7.01 Å at 71°, with about 12.5 Å of vacuum once they're apart. The learned potential PET-MAD ranked the plane's cuts, of which r²SCAN's lowest was taken, and searched the clean faces for a reconstruction in this cell. It then relaxed the guest from the faces' outermost Al sites, and from each sort of Al site in the crystal, in 22 relaxations. r²SCAN relaxed the lowest forms, and every value and structure here is DFT's. In the crystal the plane's lattice and the cell's lean were held, and its height relaxed on the coarser mesh, so the traction at no opening isn't quite zero. The guest was given no moment of its own in its relaxations. In the guest's relaxations, the host's own atoms were given moments only on a face whose clean form has some. Proposed forms in which a layer peels off were left out, since in a metastable crystal they begin another phase. So were clean faces on which the search's heat or hard shakes had put an atom on another element's site, or sunk one metal below another, which takes diffusion. The slab's middle, with 8 of its atoms, was held as in the crystal. The rest was relaxed on 15 k-points, and the energy is on 36 k-points, with Methfessel–Paxton smearing of 0.2 eV and, where its faces differ, a dipole correction. A relaxation had that only if the slab has a gap and its two vacuum levels differ by over 1 eV. The closed cell has the same points in the plane, and its cut was opened by lengthening its third vector, with fewer points along that as it opens, which can move the curve's tail by up to 3% of the work. All values are from plane waves to 600 eV and the PAW datasets Ni_sv_GW, Al and Cu_GW. Stresses were corrected for the basis's Pulay stress. Moments, parallel on each face, were tried on any d elements among the atoms that lose bonds. A magnetic state is given if it's over 4 meV lower, so where moments are just setting in, a traction can be too high by a few per cent of the peak. PBEsol, RPBE and r²SCAN+rVV10 repeated the key energies, and the traction at r²SCAN's peak, as single points on its structures, strained to their own lattices, but for r²SCAN+rVV10, which is on r²SCAN's. The other functionals had the starting moments of r²SCAN's magnetic states, and tried no others. Bader's charges are from critic2. Neighbours are listed out to 3.02 Å, or to 1.22 times the nearest one's distance if that is more, and gaps are those on the k-mesh. There is no spin–orbit coupling, zero-point motion or temperature.", "known_errors": "Values of this sort haven't been checked against measurements. In a few tests, a finer k-mesh, a thicker slab or single points in a second code, our DFT code, moved a guest's change in the relaxed work by about 0.01 eV, or under 1% of its cell's work. A harder search of 9 random cases moved none by over 0.01 eV. Those forms are included, but a face, or a guest on a site, may have a lower one too. The changes in the rigid work and the traction depend far more on the guest's form, and on how it lies to the cut: with N in AlN, two equally low forms give the first as 0.0 and −1.0 eV. ", "change_in_the_relaxed_work_eV_per_guest": {"r2SCAN": 0.27, "PBEsol": 0.27, "RPBE": 0.11, "r2SCAN+rVV10": 0.32}, "agreement_on_that_change": "The methods agree on the sign. They span 0.21 eV, or 87% of their mean size.", "change_in_the_relaxed_work_percent": {"r2SCAN": 2.6, "PBEsol": 2.6, "RPBE": 1.2, "r2SCAN+rVV10": 2.7}, "change_in_the_rigid_work_eV_per_guest": {"r2SCAN": 0.15, "PBEsol": 0.17, "RPBE": 0.04, "r2SCAN+rVV10": 0.19}, "change_in_the_peak_traction_percent": {"r2SCAN": 0.1, "PBEsol": 0.1, "RPBE": -0.6, "r2SCAN+rVV10": 0.6}, "agreement_on_the_traction's_change": "Every method is within 1.5 percentage points of zero.", "relaxed_work_of_separation_J_per_m2": {"with_guests": {"r2SCAN": 3.65, "PBEsol": 3.72, "RPBE": 2.91, "r2SCAN+rVV10": 4.14}, "clean": {"r2SCAN": 3.55, "PBEsol": 3.62, "RPBE": 2.88, "r2SCAN+rVV10": 4.03}}, "peak_traction_GPa": {"with_guests": {"r2SCAN": 28.0, "PBEsol": 27.0, "RPBE": 22.7, "r2SCAN+rVV10": 29.2}, "clean": {"r2SCAN": 28.0, "PBEsol": 27.0, "RPBE": 22.9, "r2SCAN+rVV10": 29.0}}, "cut": {"bonds_broken_in_the_cell": "16 Ni–Al of 2.48 Å, 8 Ni–Ni of 2.86 Å, 8 Al–Al of 2.86 Å", "outermost_atoms": "4 Ni + 4 Al on both faces", "gap_between_its_atomic_planes_ang": 2.02}, "perfect_crystal_r2SCAN": {"space_group": "Pm-3m (221)", "conventional_cell_to_which_the_indices_refer": {"a_ang": 2.86}, "atoms": [{"element": "Ni", "neighbours_ang": "8 Al at 2.477, 6 Ni at 2.860", "bader_charge_e": -1.86}, {"element": "Al", "neighbours_ang": "8 Ni at 2.477, 6 Al at 2.860", "bader_charge_e": 1.86}]}, "guest_in_the_crystal_r2SCAN": {"distance_from_the_cut's_middle_ang": 1.01, "neighbours_ang": "4 Ni at 2.499, 4 Ni at 2.511, 4 Al at 2.810, 2 Al at 2.821", "bader_charge_e": -0.12, "expansion_along_the_normal_ang": -0.03, "starts_on_the_coarser_mesh": [{"start": "one of the search's", "ended": "as the one given"}], "structure": {"cell_ang": [[5.721, -4.045, 0.0], [5.721, 4.045, 0.0], [0.0, -2.023, 14.127]], "atoms_ang": ["Ni -0.003 2.027 1.001", "Al -1.430 -0.027 0.973", "Ni -0.005 4.045 3.020", "Al -1.430 2.023 3.014", "Ni 0.001 6.065 5.047", "Al -1.430 4.044 5.043", "Ni 0.000 8.091 7.068", "Al -1.430 6.069 7.066", "Ni -0.006 10.112 9.088", "Al -1.430 8.090 9.095", "Ni 0.013 12.132 11.078", "Al -1.430 10.140 11.136", "Ni 0.020 14.185 13.117", "Ni 2.847 2.026 1.030", "Al 1.429 0.003 1.008", "Ni 2.866 4.046 3.020", "Al 1.432 2.023 3.020", "Ni 2.861 6.067 5.041", "Al 1.432 4.044 5.040", "Ni 2.859 8.093 7.061", "Al 1.432 6.069 7.068", "Ni 2.865 10.113 9.089", "Al 1.432 8.090 9.089", "Ni 2.863 12.131 11.107", "Al 1.429 10.110 11.101", "Ni 2.841 14.132 13.118", "Al 1.390 12.136 13.118", "Ni 5.734 2.026 1.030", "Al 4.291 0.033 0.973", "Ni 5.715 4.046 3.020", "Al 4.291 2.023 3.027", "Ni 5.721 6.067 5.041", "Al 4.291 4.045 5.044", "Ni 5.722 8.093 7.061", "Al 4.291 6.068 7.064", "Ni 5.716 10.113 9.089", "Al 4.291 8.090 9.081", "Ni 5.718 12.131 11.107", "Al 4.291 10.080 11.136", "Ni 5.741 14.132 13.118", "Al 4.291 12.136 13.118", "Ni 8.584 2.027 1.001", "Al 7.152 0.003 1.008", "Ni 8.586 4.045 3.020", "Al 7.149 2.023 3.020", "Ni 8.580 6.065 5.047", "Al 7.150 4.044 5.040", "Ni 8.581 8.091 7.068", "Al 7.150 6.069 7.068", "Ni 8.587 10.112 9.088", "Al 7.149 8.090 9.089", "Ni 8.568 12.132 11.078", "Al 7.152 10.110 11.101", "Ni 8.561 14.185 13.117", "Al 7.191 12.136 13.118", "Cu -1.430 12.136 13.118"]}}, "guest_on_a_face_r2SCAN": {"face": "upper", "height_over_the_host's_outermost_atom_ang": -0.1, "neighbours_ang": "2 Ni at 2.496, 4 Ni at 2.526, 4 Al at 2.806", "bader_charge_e": -0.11, "work_function_eV": {"upper_face": 4.91, "lower_face": 4.84}, "starts_on_the_coarser_mesh": [{"start": "one of the search's", "ended": "as the one given"}], "structure": {"cell_ang": [[5.721, -4.045, 0.0], [5.721, 4.045, 0.0], [0.0, 0.0, 24.6]], "atoms_ang": ["Ni -0.001 2.024 6.352", "Al -1.430 0.001 6.165", "Ni 0.000 4.046 8.291", "Al -1.430 2.024 8.255", "Ni 0.000 6.066 10.269", "Al -1.430 4.046 10.298", "Ni 0.000 8.092 12.318", "Al -1.430 6.069 12.318", "Ni -0.009 10.117 14.371", "Al -1.430 8.092 14.343", "Ni 0.013 12.137 16.322", "Al -1.430 10.126 16.407", "Ni 0.036 14.193 18.283", "Ni 2.861 2.023 6.352", "Al 1.429 0.001 6.168", "Ni 2.862 4.046 8.293", "Al 1.430 2.024 8.255", "Ni 2.860 6.072 10.269", "Al 1.431 4.046 10.299", "Ni 2.860 8.092 12.318", "Al 1.430 6.069 12.318", "Ni 2.869 10.111 14.371", "Al 1.430 8.092 14.332", "Ni 2.853 12.137 16.339", "Al 1.430 10.114 16.365", "Ni 2.824 14.126 18.283", "Al 1.378 12.137 18.461", "Ni 5.720 2.023 6.352", "Al 4.290 0.001 6.166", "Ni 5.719 4.046 8.293", "Al 4.290 2.023 8.255", "Ni 5.721 6.072 10.269", "Al 4.290 4.046 10.300", "Ni 5.721 8.092 12.318", "Al 4.290 6.069 12.318", "Ni 5.712 10.111 14.371", "Al 4.290 8.092 14.330", "Ni 5.728 12.137 16.339", "Al 4.290 10.103 16.407", "Ni 5.757 14.126 18.283", "Al 4.290 12.137 18.442", "Ni 8.582 2.024 6.352", "Al 7.152 0.001 6.168", "Ni 8.581 4.046 8.291", "Al 7.151 2.024 8.255", "Ni 8.581 6.066 10.269", "Al 7.149 4.046 10.299", "Ni 8.581 8.092 12.318", "Al 7.151 6.069 12.318", "Ni 8.590 10.117 14.371", "Al 7.151 8.092 14.332", "Ni 8.568 12.137 16.322", "Al 7.151 10.114 16.365", "Ni 8.545 14.193 18.283", "Al 7.203 12.137 18.461", "Cu -1.430 12.137 18.358"]}}, "clean_slab_r2SCAN": {"work_function_eV": 4.87, "largest_move_from_the_crystal's_sites_ang": 0.11}, "rigid_opening_with_guests_r2SCAN": {"columns": ["opening_ang", "energy_J_per_m2", "traction_GPa"], "rows": ["0 | 0.0 | -0.14", "0.25 | 0.316 | 21.7", "0.45 | 0.821 | 27.4", "0.53 | 1.043 | 28.0", "0.65 | 1.374 | 27.2", "0.9 | 2.012 | 23.3", "1.4 | 2.918 | 13.7", "2.2 | 3.536 | 3.81", "apart | 3.796 | –"]}, "rigid_opening_clean_r2SCAN": {"columns": ["opening_ang", "energy_J_per_m2", "traction_GPa"], "rows": ["0 | 0.0 | 0.17", "0.25 | 0.322 | 21.9", "0.45 | 0.831 | 27.7", "0.52 | 1.025 | 28.0", "0.65 | 1.386 | 27.3", "0.9 | 2.027 | 23.4", "1.4 | 2.935 | 13.7", "2.2 | 3.5 | 3.41", "apart | 3.744 | –"]}, "run_times": ["r²SCAN relaxation of the crystal, in VASP (2 atoms): 230 s on 16 vCPUs (AMD EPYC).", "a search of cuts and their faces on the learned potential PET-MAD (14 atoms): 77 s on 16 vCPUs (AMD EPYC).", "r²SCAN relaxation of a slab, in VASP (14 atoms): 1,736 s on 16 vCPUs (AMD EPYC).", "r²SCAN trial of moments, in VASP (14 atoms): 523 s on 16 vCPUs (AMD EPYC).", "r²SCAN relaxation of a slab, from a shake, in VASP (14 atoms): 1,610 s on 16 vCPUs (AMD EPYC).", "a search of faces in a wider cell on the learned potential PET-MAD (56 atoms): 253 s on 16 vCPUs (Intel Xeon).", "r²SCAN relaxation of a slab, in VASP, 3 runs (56 atoms): 1,291 to 4,191 s each on 32 vCPUs (AMD EPYC).", "r²SCAN trial of moments, in VASP (56 atoms): 5,514 s on 32 vCPUs (Intel Xeon).", "r²SCAN relaxation of a slab, from a shake, in VASP (56 atoms): 6,139 s on 32 vCPUs (AMD EPYC).", "a search of a guest's sites on the learned potential PET-MAD (56 atoms): 119 s on 16 vCPUs (AMD EPYC).", "r²SCAN single point of the closed cell, in VASP, 3 runs (56 atoms): 1,421 to 3,356 s each on 32 vCPUs (AMD EPYC).", "r²SCAN single point of a slab, in VASP, 4 runs (56 atoms): 3,327 to 12,925 s each on 32 vCPUs (AMD EPYC).", "r²SCAN single point of a partly opened cut, in VASP, 14 runs (56 atoms): 2,170 to 10,158 s each on 32 vCPUs (AMD EPYC, Intel Xeon).", "PBEsol relaxation of the crystal, in VASP (2 atoms): 21 s on 16 vCPUs (AMD EPYC).", "PBEsol single point of the closed cell, in VASP, 2 runs (56 atoms): 2,391 to 3,093 s each on 32 vCPUs (AMD EPYC, Intel Xeon).", "PBEsol single point of a slab, in VASP, 4 runs (56 atoms): 1,531 to 2,400 s each on 32 vCPUs (AMD EPYC).", "PBEsol single point of a partly opened cut, in VASP, 2 runs (56 atoms): 1,914 to 2,259 s each on 32 vCPUs (AMD EPYC).", "RPBE relaxation of the crystal, in VASP (2 atoms): 35 s on 16 vCPUs (AMD EPYC).", "RPBE single point of the closed cell, in VASP, 2 runs (56 atoms): 1,835 to 2,208 s each on 32 vCPUs (AMD EPYC, Intel Xeon).", "RPBE single point of a slab, in VASP, 4 runs (56 atoms): 2,106 to 3,181 s each on 32 vCPUs (AMD EPYC).", "RPBE single point of a partly opened cut, in VASP, 2 runs (56 atoms): 2,249 to 2,754 s each on 32 vCPUs (AMD EPYC).", "r²SCAN+rVV10 single point of the closed cell, in VASP, 2 runs (56 atoms): 1,613 to 2,700 s each on 32 vCPUs (AMD EPYC, Intel Xeon).", "r²SCAN+rVV10 single point of a slab, in VASP, 4 runs (56 atoms): 2,456 to 4,921 s each on 32 vCPUs (AMD EPYC, Intel Xeon).", "r²SCAN+rVV10 single point of a partly opened cut, in VASP, 2 runs (56 atoms): 2,231 to 3,219 s each on 32 vCPUs (AMD EPYC, Intel Xeon).", "r²SCAN relaxation of the crystal with its guest, in VASP (56 atoms): 6,259 s on 32 vCPUs (AMD EPYC)."]}